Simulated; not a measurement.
{"material": "amorphous Sb₂₂Se₇₈", "family": "chalcogenide glasses", "design": {"Ge": 0, "As": 0, "Sb": 22, "Si": 0, "Ga": 0, "chalcogens": {"Se": 100}}, "nominal_atomic_percent": {"Sb": 22, "Se": 78.0}, "method": "One small cell of this glass. Two learned potentials were used, both NEPs fitted to r²SCAN-D3. The second is the first, fitted further with 1,739 structures of Sb with S, Se or Te. The second quenched this cell from the melt, at the density of its own larger glasses. The first's quench, which is also among the runs, only gave the glass's own record its density. r²SCAN-D3 in the DFT code relaxed the atoms without spin, with the volume held, and HSE06 was run on the result. A gap lies between a cell's highest filled and lowest empty levels at Γ. The gap without tail states leaves about four orbitals per hundred atoms out of each band. The formation energy is from the elements' crystals, with no correction. The quench is many orders of magnitude faster than any real melt's, and the glass has no hydrogen or pores, so a deposited film may be denser or lighter. This composition may crystallise or unmix when it is really melted. The potentials' structures are approximate, which can leave the gaps a little too narrow, and the second's haven't been compared with measurements. No glass with Sb and without Ge was compared with measurements.", "check_against_measurements": "None of these values has been checked against measurements.", "atoms_in_the_cell": {"Sb": 18, "Se": 64}, "shows_crystalline_order": false, "formation_energy_ev_per_atom": -0.043, "r2scan_gap_ev": null, "r2scan_gap_without_tail_states_ev": 1.514, "hse06_gap_ev": null, "hse06_gap_without_tail_states_ev": 2.018, "relaxation": {"converged": true, "largest_force_left_ev_per_angstrom": 0.037}, "structure_from_the_learned_potential": {"cubic_cell_side_angstrom": 13.698, "positions_angstrom": {"Sb": [[7.116, 11.087, 10.232], [11.88, 5.123, 13.477], [11.552, 11.817, 1.916], [8.542, 2.252, 1.977], [2.034, 2.286, 10.031], [13.13, 7.123, 10.208], [9.239, 4.058, 11.296], [4.695, 5.81, 9.034], [13.034, 6.74, 6.412], [5.707, 7.81, 4.725], [3.55, 12.941, 3.476], [2.367, 12.909, 12.565], [3.357, 9.55, 1.757], [9.389, 6.03, 3.004], [6.506, 9.899, 0.035], [8.849, 10.604, 4.35], [5.174, 4.804, 12.809], [9.073, 6.804, 7.383]], "Se": [[10.509, 2.201, 5.323], [2.962, 4.905, 2.368], [2.804, 7.856, 8.533], [8.993, 12.036, 2.189], [8.345, 4.629, 0.956], [8.221, 1.722, 11.962], [1.976, 1.24, 4.251], [10.854, 2.775, 3.073], [4.028, 9.667, 12.946], [1.805, 11.646, 2.016], [10.694, 7.551, 5.479], [9.897, 8.731, 9.043], [13.63, 10.007, 12.559], [0.645, 7.527, 1.031], [2.809, 4.615, 7.363], [6.883, 7.306, 10.02], [10.372, 8.155, 1.27], [13.282, 4.616, 4.844], [2.694, 7.413, 6.307], [5.269, 2.47, 2.849], [4.626, 0.649, 1.528], [5.875, 3.454, 9.914], [11.29, 10.577, 12.366], [7.538, 7.854, 2.833], [6.888, 12.066, 5.385], [0.709, 5.739, 13.183], [3.346, 5.731, 11.252], [1.052, 11.261, 10.956], [5.637, 10.76, 2.368], [8.052, 4.731, 5.115], [12.575, 2.868, 6.208], [5.422, 1.591, 5.057], [11.748, 3.368, 11.572], [1.037, 2.304, 0.826], [3.291, 12.619, 7.065], [1.148, 11.676, 7.396], [2.99, 2.286, 7.601], [4.584, 6.217, 1.323], [12.214, 12.703, 4.289], [7.189, 3.367, 7.983], [10.438, 12.159, 9.195], [6.996, 12.162, 12.592], [12.195, 9.121, 8.734], [12.256, 5.383, 8.475], [11.062, 6.971, 11.811], [6.995, 6.636, 12.269], [9.746, 1.142, 13.639], [10.709, 11.776, 5.805], [0.346, 0.921, 12.738], [13.687, 0.034, 7.335], [4.574, 10.59, 9.868], [13.622, 0.788, 9.537], [7.574, 0.583, 5.09], [9.431, 3.642, 8.698], [5.788, 5.211, 4.958], [4.619, 10.737, 7.509], [11.682, 9.31, 2.789], [9.062, 0.213, 8.491], [1.418, 6.557, 3.027], [3.706, 0.447, 10.707], [6.852, 13.436, 9.125], [7.127, 8.467, 6.807], [11.156, 12.698, 11.407], [0.291, 1.025, 2.684]]}}, "structure_relaxed_by_dft": {"cubic_cell_side_angstrom": 13.698, "positions_angstrom": {"Sb": [[6.998, 11.066, 9.961], [12.208, 5.014, 0.08], [11.54, 12.068, 1.951], [8.574, 2.12, 1.936], [1.272, 2.536, 10.101], [13.236, 7.311, 10.498], [9.55, 4.307, 11.346], [4.626, 5.585, 8.742], [13.002, 6.8, 6.787], [5.806, 7.79, 4.758], [3.739, 12.766, 3.298], [2.437, 12.998, 12.458], [3.52, 9.381, 1.709], [9.574, 5.628, 3.112], [6.522, 9.523, 13.511], [8.83, 10.865, 4.332], [4.951, 4.594, 12.702], [8.71, 6.786, 7.534]], "Se": [[10.526, 2.564, 4.894], [3.038, 4.965, 2.608], [3.85, 8.059, 8.133], [9.018, 12.411, 2.177], [8.585, 4.534, 0.885], [7.991, 2.228, 11.825], [2.186, 0.945, 4.258], [11.119, 2.218, 2.573], [3.977, 9.344, 12.866], [1.922, 11.495, 1.962], [10.633, 7.403, 5.876], [9.576, 8.233, 9.55], [13.65, 9.939, 12.427], [0.775, 7.478, 1.004], [2.614, 4.808, 7.13], [6.438, 7.268, 10.108], [10.07, 8.366, 1.292], [13.474, 4.843, 5.053], [3.365, 7.831, 5.875], [5.198, 2.419, 2.498], [4.815, 0.442, 1.281], [5.892, 3.293, 9.48], [11.196, 10.612, 12.613], [8.173, 7.743, 2.659], [6.934, 12.172, 5.603], [1.048, 5.616, 13.356], [3.264, 5.531, 10.957], [0.833, 11.466, 10.952], [5.854, 10.581, 2.11], [8.155, 4.453, 4.997], [12.514, 2.944, 6.021], [5.394, 1.708, 4.77], [11.829, 3.202, 11.967], [0.894, 2.225, 0.944], [3.291, 12.889, 6.965], [1.103, 11.971, 7.318], [2.229, 2.609, 7.652], [4.731, 5.986, 1.276], [12.432, 12.146, 4.459], [7.641, 2.992, 8.013], [10.28, 12.003, 9.3], [7.143, 11.773, 12.449], [11.769, 8.97, 9.085], [12.612, 5.278, 8.843], [11.385, 7.015, 12.286], [6.972, 6.178, 12.108], [9.144, 0.948, 13.394], [10.458, 12.304, 5.732], [0.266, 0.631, 13.032], [13.425, 0.122, 7.283], [4.389, 10.954, 10.051], [12.999, 0.944, 9.44], [7.474, 0.735, 5.243], [9.71, 4.054, 8.624], [5.92, 5.282, 5.427], [4.272, 10.92, 7.68], [11.539, 9.527, 2.718], [9.106, 0.196, 8.72], [1.631, 6.724, 3.166], [3.165, 0.792, 10.473], [6.79, 13.539, 9.293], [7.221, 8.895, 6.571], [11.138, 12.588, 11.512], [0.275, 1.102, 2.946]]}}, "notes_on_the_results": {"why_null": "Values of r2scan_gap_ev and hse06_gap_ev that aren't known to be sound are left out."}, "run_times": ["the first learned potential's quench at 0.5 K/ps in LAMMPS, 4 melts to a run, 4 runs (400 atoms): 4,242 to 4,495 s each on 4 vCPUs (Intel Xeon).", "the second learned potential's quench at 0.5 K/ps in LAMMPS, 16 melts to a run: 5,862 s on 16 vCPUs (AMD EPYC).", "the second learned potential's quench of small cells in LAMMPS, 6 cells to a run: 84 s on 8 vCPUs (Intel Xeon).", "r²SCAN-D3 relaxation of the atoms in the DFT code, 6 cells to a run: 443 s on 16 vCPUs (Intel Xeon).", "HSE06 single point, 6 cells to a run: 207 s on 16 vCPUs (Intel Xeon).", "r²SCAN-D3 single point, 6 cells to a run: 95 s on 16 vCPUs (Intel Xeon)."]}